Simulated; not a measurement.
{"film": "amorphous In–Ga–Zn oxide (In:Ga:Zn = 2:3:1)", "defect": "one Cl in place of an O", "series": "Cl atoms in place of O in amorphous In–Ga–Zn oxide (In:Ga:Zn = 2:3:1), from site to site", "method": "Plane-wave PAW DFT in our DFT code, at the one k-point (¼, ¼, ¼) and at the film's own fixed lattice. r²SCAN found the structures, with the middle of a smooth cutoff at 330 eV in the searches and then at 540 eV. HSE06, DD-PBE0 and HISS are single points at those structures, at 510 eV. DD-PBE0 has 1/ε∞ = 0.282 of exact exchange, by the film's calculated ε∞, and HISS is a double range-separated hybrid. An even number of electrons was relaxed without spin, and then tested for a lower magnetic state in r²SCAN, but not in the hybrids. \"HSE06, relaxed\" is no single point, but has each structure converged again in HSE06. At each charge DFT relaxed starting structures about the site. Where a first round of those gave a form of the wanted sort, with an even number of electrons, a learned potential proposed more. The lowest form of that sort was taken, which needn't be the lowest in the cell. Where hops were searched, it then settled, step by step, into any lower minimum that it reaches with its charge kept, either over less than 0.2 eV or, if that minimum is no hop away, by a way no higher than its lowest hop. The film wasn't annealed about it. At +1 it's the ion Cl⁻ at the chosen O's site, or within 2.5 Å of it. At −1, r²SCAN searched for a form that traps two further electrons on metals, of which one lies within 4.2 Å of that site or of the ion. Where there is none, or the level (+1/−1) lies over the conduction edge, it's a shallow donor as far as this search shows, and any such trap is at most metastable. Its starts had the ion at or beside its site, so that form and level are for an ion that has had no time to diffuse away. Parting into a neutral vacancy and a distant ion is often lower, and is estimated apart, where both were calculated. That adds the vacancy's formation energy to that of the added ion that is its cell's lowest in r²SCAN, with no interaction or barrier. Charge 0 wasn't searched, since all three traps of one electron that we tested gave it to the band in a larger cell. A hop moves the defect by over 1.5 Å, or changes which anions are bonded to each other. It keeps its charge all the way, and in r²SCAN has a barrier back of at least 0.15 eV. Ways on which the charge leaves for a band weren't aimed at, and don't count. A move of under 2.5 Å counts only if the ion both loses a metal and gains one. Changing places with an O was hardly searched. A hop may only cross the void that it's in, and leaving that can take several times as much, so the lowest doesn't show how mobile it is. Its hops were aimed at places between the film's atoms. Most leave its own site vacant, though an O may move in. Those by way of a second vacancy, which may be far lower, weren't searched. A hop's barrier is r²SCAN's highest saddle over the start, with no zero-point energy or correction for images. Where it has several, those within 0.1 eV of that one were tested too, and some lower ones, as where its prefactor is large. Its rate adds the waiting time over any of them that lengthens the wait by a quarter or more in some method. An untested one may still be the slowest. A rate is along that one way, and counts no time in any minimum but the start. A hop's end may fall further. A single hop may be undone, so these aren't the activation energies of diffusion. Climbing-image nudged elastic bands (NEBs) ran towards the likeliest neighbouring minima. A saddle was sought at each hump, and any that converged was relaxed down both sides, until saddles, or NEBs with no hump, joined the two ends, or a few rounds had run. The lowest hops found are given, with each sort of end in turn. Rates are from harmonic transition-state theory with quantum modes and no thermal expansion, times Skodje and Truhlar's tunnelling factor for a parabolic barrier. A prefactor is one saddle's rate divided by exp(−barrier/kT), so it includes the zero-point energy, which the barrier leaves out. Every method's rate has r²SCAN's prefactor, in which any other mode within 15 cm⁻¹ of zero counts as 15. The modes are the whole cell's, at the lower cutoff. Structures and charges are r²SCAN's. A way that was still unjoined after a few rounds of NEBs was dropped, unless those put it under every joined hop, in which case more were run. In, Ga and Zn count as bonded to O, F or N within 2.65, 2.35 and 2.5 Å, and to Cl within 0.35 more. Two anions are bonded within 2.1 Å, or 2.3 with Cl. A metal's count of O leaves out an added O₂. Its bond to O is broken or made if it passes that length by 0.15 Å on both sides.", "film's_making": "The film is modelled by 8 cubic, periodic and stoichiometric cells of 174 atoms, with no surface and no hydrogen of their own. A learned potential cooled each from a melt, at 10 K/ps from 1,900 to 700 K, at no pressure. r²SCAN relaxed the cells to zero pressure, though a cube keeps a shear stress of about 1 GPa, and aged them: it put a vacancy (neutral, and +2) or a proton at each O, or a hydride beside each metal atom, relaxed, undid that and relaxed again, and kept any form that was over 0.04 eV lower with no O–O or metal–metal bond. A wider search can still find lower ones. A sputtered or ALD film isn't made so, and its structure may differ.", "known_errors": "At 14 sites of seven such defects in two compositions, r²SCAN's search was repeated with about twice the starts and paths. Two, of F and Cl in an O's place, found lower starts and hadn't ended. Of the others' 14 lowest barriers, eight stayed within 0.05 eV, and six fell, by 3 to 23%, so a lower hop is often missed. Converged again in cells four times as large, in r²SCAN at the lower cutoff, 13 barriers moved by 0.06 eV (root mean square; 4% of their mean), and one of them by about 20%. Another, which moves 26 atoms, didn't converge there. At the same structures, 94 r²SCAN barriers, none of them O₂'s, differed in VASP by 0.05 eV (root mean square; 4% of their mean), and the oxide ion's by 9%. Against the RPA at the same structures, 131 barriers of F, Cl, N₂ and the oxide ion differed by 8% in r²SCAN, 4% in HSE06, 5% in DD-PBE0 and 14% in HISS (root mean squares, over their mean of 1.3 eV). These defects' prefactors weren't tested, and nor was the harmonic approximation.", "lab_check": "We know of no measured barrier or rate that is surely this defect's, so these values are unchecked.", "cell": {"atoms": "In24 Ga36 Zn12 O102", "side_Å": 12.95, "film's_density_g/cm³": 5.81}, "site": "cell 3, site 127 (InGa2Zn), an O that was chosen at random, apart from its cell's others", "charges": [{"charge": "+1", "start": {"it_is": "a chloride ion", "its_anions": [{"atom": "Cl", "its_metals_(and_how_many_O_each_has)": "Ga at 2.32 Å (4 O), In at 2.55 Å (5 O), Zn at 2.57 Å (4 O)", "Bader_charge_e": -0.64}]}, "search": "54 relaxations at neighbouring places, 28 NEBs and 21 saddles, some of which may be the same", "hops": [{"hop": "Cl moves to another place", "its_move_Å": 2.62, "its_metals": {"kept": "none", "lost": "InGaZn", "gained": "GaZn"}, "from_its_site_at_the_start_and_the_end_Å": [1.3, 3.8], "an_O_ends_within_1_Å_of_where_it_was": false, "saddles_on_the_way": 1, "film's_change": {"furthest_move": "Cl by 2.62 Å", "move_over_0.5_Å": "1 Cl and 1 O"}, "saddle": {"its_unstable_mode_moves_most": "Cl", "its_anions": [{"atom": "Cl", "its_metals_(and_how_many_O_each_has)": "Zn at 2.41 Å (5 O)", "Bader_charge_e": -0.69}], "atoms_within_3.5_Å_of_the_moving_Cl_xyz": "Cl 0.00 0.00 0.00; Zn 1.47 -1.86 0.43; O -1.47 2.15 -0.68; Ga -0.71 1.34 -2.28; O 0.87 -1.47 2.31; O -0.13 -0.39 -2.88; Ga -0.37 2.97 0.55; Ga -2.79 1.19 0.30; O 0.26 -3.05 -0.76; O 2.49 -1.38 -1.39; O -2.86 -0.01 1.64; Ga 1.66 -0.66 -2.84; In -0.99 -2.27 -2.27; O -0.86 2.42 2.24; O 2.93 1.57 -0.86", "imaginary_wavenumber_cm⁻¹": 69}, "end": {"it_is": "a chloride ion", "its_anions": [{"atom": "Cl", "its_metals_(and_how_many_O_each_has)": "Ga at 2.40 Å (4 O), Zn at 2.64 Å (5 O)", "Bader_charge_e": -0.68}]}, "end_over_the_start_eV": {"r²SCAN": 0.53, "HSE06": 0.55, "DD-PBE0": 0.56, "HISS": 0.57}, "barrier_eV": {"r²SCAN": 0.71, "HSE06": 0.76, "DD-PBE0": 0.78, "HISS": 0.84, "HSE06, relaxed": 0.76}, "barrier's_range_across_methods": {"eV": 0.13, "percent_of_their_mean": 17}, "zero-point_change_eV": -0.02, "rates": {"100 °C": {"prefactor_THz": 28.0, "log10_of_the_rate_per_second": {"r²SCAN": 3.8, "HSE06": 3.2, "DD-PBE0": 2.9, "HISS": 2.1, "HSE06, relaxed": 3.1}, "range_in_decades": 1.7}, "250 °C": {"prefactor_THz": 27.0, "log10_of_the_rate_per_second": {"r²SCAN": 6.6, "HSE06": 6.1, "DD-PBE0": 5.9, "HISS": 5.3, "HSE06, relaxed": 6.1}, "range_in_decades": 1.2}, "400 °C": {"prefactor_THz": 27.0, "log10_of_the_rate_per_second": {"r²SCAN": 8.1, "HSE06": 7.7, "DD-PBE0": 7.6, "HISS": 7.1, "HSE06, relaxed": 7.7}, "range_in_decades": 1.0}}, "notes": ["At the end, relaxing in HSE06 led to another structure, with a move of 0.7 Å, so that has no value."]}], "barriers_of_the_other_hops_that_were_found,_in_r²SCAN_at_the_lower_cutoff_eV": [1.61, 2.72, 3.28], "notes": ["While its hops were searched, it settled 0.26 eV under the first search's lowest form, in r²SCAN, and they start from there.", "r²SCAN's search also met a minimum 0.53 eV under the start, with the defect 4.1 Å away and 16 of the atoms moved by over 0.5 Å. That may be a gain of the film's own."]}], "note_on_the_runs": "A run of rough relaxations has up to four, with the time of all and the steps of the longest.", "run_times": ["rough r²SCAN relaxations of a search, in our DFT code, 15 runs (174 atoms): 197 to 1,302 s each on 4 vCPUs (AMD EPYC, AMD EPYC 9755, Intel Xeon).", "rough r²SCAN bands, with their saddles and descents, in our DFT code, 28 runs (174 atoms): 429 to 9,518 s each on 4 vCPUs (AMD EPYC, AMD EPYC 9755, Intel Xeon).", "r²SCAN saddle search and single point, in our DFT code (174 atoms): 248 s on 8 vCPUs (AMD EPYC).", "single points in HSE06, DD-PBE0, HISS, with the search for lower states, in our DFT code, 2 runs (174 atoms): 45 to 48 s each on one H100.", "HSE06 saddle search and single point, in our DFT code (174 atoms): 31 s on one H100.", "r²SCAN relaxation and single point, in our DFT code (174 atoms): 230 s on 8 vCPUs (AMD EPYC).", "HSE06 relaxation and single point, in our DFT code (174 atoms): 24 s on one H100.", "the whole cell's rough r²SCAN force constants, by finite differences, in our DFT code, 2 runs (174 atoms): 182 to 192 s each on one H100."]}